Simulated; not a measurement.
{"property": "nucleation of a metal on a surface: a small cluster, flat against heaped", "metal": "Re", "atoms": 4, "substrate": "Ta(110)", "series": ["Re clusters on Ta(110), by the number of atoms", "Clusters of 4 atoms on Ta(110), by the metal", "Clusters of 4 Re atoms, by the substrate"], "slab": "The slab was cut from the bulk crystal, and its lowest 48 atoms are held. Its cell has 96 atoms.", "method": "Plane-wave PAW DFT, with a dipole correction, a 3×3 k-mesh and 0.15 eV of Gaussian smearing, from which the energies are extrapolated to none. r²SCAN+rVV10 (cutoff 450 eV) chose the structures. RPBE (420 eV) and PBEsol (420 eV) relaxed those again wherever they give a value, with no wider search. Each of these has its own lattice constant. In the DFT code each final energy had a search for lower electronic states with collinear spins, which doesn't try every magnetic order. There is no spin–orbit, zero-point or thermal term, and no vibrations were calculated. The free atom is in each method's lowest state, which needn't be the real atom's.", "search": "The learned potentials PET-MAD-S v1.6.0 and PET-OMat-S v1.0.0 (with D3) relaxed 216 random, grown and altered starts, and any that split or came within 4.3 Å of its periodic image was dropped. r²SCAN+rVV10 at 450 eV on a 2×2 k-mesh shifted off Γ began to relax 11 of their low structures, and went on with 6, of which 2 had the full settings. A potential also chose some of the relaxations' steps, but every structure here ends on DFT's own forces (at most 0.06 eV/Å, or 0.08 in the other relaxed methods).", "definitions": "A cluster is heaped if an atom sits on top of others, or stands over 1.2 Å above one and clearly further from the slab, so an upright one counts. Any other is called flat, and can be tilted, puckered or even three-dimensional. Either may be a saddle. One under which a bond of the slab has parted counts apart, as reacted. Reactions, alloying and defects weren't searched for. But for their difference, the energies are of the lower of flat and heaped, and a positive binding is a gain.", "known_errors": "This method missed our own marks against measurements. In r²SCAN+rVV10, dimers' binding on metals had a median error of 47% (0.09 eV; always guessing the measured median gives 34%), too strong in 6 of 14, with the right sign in 10 of 11 changes over 0.1 eV. Lone atoms' binding, nearly all on metals, had a median error of 26% (0.53 eV; always guessing the measured median gives 15%), too strong in 21 of 26, with the right sign in 48 of 62 changes over 0.1 eV. Whether the flat cluster of six is the lower gave the observed wetting in 50 of 59 pairs, and wrongly said 'wets' in 9 and 'does not wet' in 0, while guessing that metals alone are wetted gets 50. No nitride, silica or passivated face was among these. A search of twice the effort from another seed, on 25 random pairs of this sort, ended over 0.1 eV lower for 8 of 129 structures and as much higher for 1 (by at most 1.2 eV, or 11% of that one's binding against free atoms). It found 6 forms that the first hadn't, and missed 3. With a denser mesh (and a metal one layer thicker) or a wider sheet, the binding per atom of 12 clusters of four against free atoms moved by at most 0.09 eV (2%). Heaped less flat moved by at most 0.11 eV (10% of its mean size), but for one case whose new search missed the lowest heap, by 2.0 eV.", "doubts": ["Some of these results are doubtful; see the notes after them."], "energies_eV": {"heaped less flat, for the whole cluster (positive if flat is lower)": {"r²SCAN+rVV10": 2.34, "RPBE": 1.95, "PBEsol": 2.19}, "binding per atom, against lone adatoms": {"r²SCAN+rVV10": 0.15, "RPBE": 0.07, "PBEsol": 0.25}, "binding of the last atom, against a lone adatom": {"r²SCAN+rVV10": 0.43, "RPBE": 0.2, "PBEsol": 0.55}, "energy per atom over the bulk metal": {"r²SCAN+rVV10": 0.81, "RPBE": 0.67, "PBEsol": 0.93}, "binding per atom, against free atoms": {"r²SCAN+rVV10": 7.15, "RPBE": 6.38, "PBEsol": 7.86}, "binding against two clusters, of 2 and 2 atoms": {"r²SCAN+rVV10": 0.89, "RPBE": 0.62, "PBEsol": 1.0}}, "agreement_on_the_sign": {"heaped less flat, for the whole cluster (positive if flat is lower)": "all 3 methods agree", "binding per atom, against lone adatoms": "all 3 methods agree"}, "structures_in_r²SCAN+rVV10": {"surface_cell_ang": [[11.41, -8.07], [7.61, 10.76]], "flat": {"shape": "planar", "raised_atoms": 0, "distances_between_neighbours_ang": [2.56, 2.56, 2.56, 2.56, 2.83], "each_atom's_nearest_in_the_slab_ang": ["Ta 2.54, Ta 2.54", "Ta 2.46, Ta 2.64", "Ta 2.54, Ta 2.54", "Ta 2.46, Ta 2.64"], "heights_over_the_clean_slab's_highest_atom_but_H_ang": [2.01, 1.86, 2.01, 1.86], "largest_move_of_a_slab_atom_but_H_ang": 0.16, "bader_charge_e": -2.42, "atoms'_Hirshfeld_moments_muB": [0.0, 0.0, 0.0, 0.0], "moment_of_the_cell_muB": 0.0, "work_function_eV": 4.62, "binding_within_the_cluster_lifted_off_and_frozen_eV": 9.36, "binding_of_that_frozen_cluster_to_the_slab_eV": 19.24, "distance_to_its_periodic_image_ang": 9.7, "atoms_from_its_middle_ang": ["Re 1.74 -1.23 0.08", "Re -0.82 -1.15 -0.08", "Re -1.74 1.23 0.08", "Re 0.82 1.15 -0.08"], "nearest_slab_atoms_ang": ["Ta 0.00 0.00 -2.09", "Ta 0.97 -2.69 -1.85", "Ta 2.86 -0.02 -1.85", "Ta -0.97 2.69 -1.85", "Ta -2.86 0.02 -1.85", "Ta 1.93 2.73 -1.88", "Ta -1.93 -2.73 -1.88", "Ta 3.85 -2.72 -1.85", "Ta -3.85 2.72 -1.85"]}, "heaped": {"shape": "three-dimensional", "raised_atoms": 1, "distances_between_neighbours_ang": [2.36, 2.39, 2.39, 2.91, 2.91, 3.11], "each_atom's_nearest_in_the_slab_ang": ["Ta 2.56, Ta 2.56, Ta 2.83", "Ta 2.47, Ta 2.58, Ta 2.68", "Ta 3.71", "Ta 2.47, Ta 2.58, Ta 2.68"], "heights_over_the_clean_slab's_highest_atom_but_H_ang": [2.02, 1.7, 3.43, 1.7], "largest_move_of_a_slab_atom_but_H_ang": 0.21, "bader_charge_e": -2.11, "atoms'_Hirshfeld_moments_muB": [0.6, 0.1, 0.1, 0.1], "moment_of_the_cell_muB": 0.5, "work_function_eV": 4.6, "binding_within_the_cluster_lifted_off_and_frozen_eV": 9.48, "binding_of_that_frozen_cluster_to_the_slab_eV": 16.78, "distance_to_its_periodic_image_ang": 10.1, "atoms_from_its_middle_ang": ["Re -1.38 0.98 -0.20", "Re 1.51 0.83 -0.51", "Re 0.16 -0.11 1.22", "Re -0.28 -1.70 -0.51"], "nearest_slab_atoms_ang": ["Ta 0.76 -0.53 -2.42", "Ta -0.17 2.21 -2.09", "Ta -2.14 -0.57 -2.09", "Ta 2.80 2.31 -2.19", "Ta -1.24 -3.41 -2.19", "Ta -3.11 2.20 -2.09", "Ta 1.70 -3.25 -2.11", "Ta 3.63 -0.52 -2.11"]}}, "lone_adatom": {"binding_against_the_free_atom_eV": {"r²SCAN+rVV10": 7.0, "RPBE": 6.31, "PBEsol": 7.61}, "in_r²SCAN+rVV10": {"each_atom's_nearest_in_the_slab_ang": ["Ta 2.44, Ta 2.44, Ta 2.74, Ta 2.74"], "heights_over_the_clean_slab's_highest_atom_but_H_ang": [1.64], "largest_move_of_a_slab_atom_but_H_ang": 0.14, "bader_charge_e": -1.03, "atoms'_Hirshfeld_moments_muB": [0.0], "moment_of_the_cell_muB": 0.0, "work_function_eV": 4.79}}, "free_atom's_unpaired_electrons": {"r²SCAN+rVV10": 5.0, "RPBE": 5.0, "PBEsol": 5.0}, "bulk_metal_cohesive_energy_eV": {"r²SCAN+rVV10": 7.96, "RPBE": 7.04, "PBEsol": 8.79}, "clean_slab_in_r²SCAN+rVV10": {"work_function_eV": 4.99}, "other_runs": "Those of the lone adatom, the clean slab and the other references are in this pair's record of two atoms, and each smaller cluster's in its own.", "notes_on_the_results": {"doubts": ["The program questioned the state or energy of the flat cluster in r²SCAN+rVV10 (unconfirmed_nonmagnetic_state)."]}, "run_times": ["search for a cluster's structures on the learned potential PET-MAD-S v1.6.0 (100 atoms): 311 s on 8 vCPUs (Intel Xeon).", "search for a cluster's structures on the learned potential PET-OMat-S v1.0.0 (100 atoms): 285 s on 8 vCPUs (Intel Xeon).", "r²SCAN+rVV10 points of a first look at a cluster (first steps chosen on PET-MAD-S v1.6.0, corrected to them), in the DFT code, 7 runs (100 atoms): 614 to 1,519 s each on 32 vCPUs (AMD EPYC 9755).", "r²SCAN+rVV10 points of a first look at a cluster (first steps chosen on PET-OMat-S v1.0.0, corrected to them), in the DFT code, 4 runs (100 atoms): 491 to 784 s each on 32 vCPUs (AMD EPYC, AMD EPYC 9755, Intel Xeon).", "r²SCAN+rVV10 points that relax a cluster (first steps chosen on PET-MAD-S v1.6.0, corrected to them), in the DFT code, 2 runs (100 atoms): 620 to 1,936 s each on 8 vCPUs (AMD EPYC, Intel Xeon).", "r²SCAN+rVV10 points that relax a cluster (first steps chosen on PET-OMat-S v1.0.0, corrected to them), in the DFT code (100 atoms): 561 s on 8 vCPUs (Intel Xeon).", "relaxation of a cluster on the slab, with no result as it ran out of memory: 2,908 s on 16 vCPUs (Intel Xeon).", "r²SCAN+rVV10 points that relax a cluster (first steps chosen on PET-MAD-S v1.6.0, corrected to them), in the DFT code (100 atoms): 1,322 s on 32 vCPUs (AMD EPYC).", "r²SCAN+rVV10 points that relax a cluster (first steps chosen on PET-MAD-S v1.6.0, corrected to them), in the DFT code (100 atoms): 1,190 s on 16 vCPUs (Intel Xeon).", "r²SCAN+rVV10 points that relax a cluster, with the search for lower states (first steps chosen on PET-MAD-S v1.6.0, corrected to them), in the DFT code, 2 runs (100 atoms): 2,010 to 2,681 s each on 32 vCPUs (AMD EPYC).", "RPBE points that relax a cluster, with the search for lower states (first steps chosen on PET-MAD-S v1.6.0, corrected to them), in the DFT code, 2 runs (100 atoms): 381 to 1,169 s each on 32 vCPUs (AMD EPYC).", "PBEsol points that relax a cluster, with the search for lower states (first steps chosen on PET-MAD-S v1.6.0, corrected to them), in the DFT code, 2 runs (100 atoms): 362 to 610 s each on 32 vCPUs (AMD EPYC).", "r²SCAN+rVV10 single points of a cluster lifted off its slab, with the search for lower states, in the DFT code, 2 runs (4 atoms): 203 to 241 s each on 8 vCPUs (AMD EPYC)."]}